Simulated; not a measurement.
{"material": "P2₁/m ZrS₃(001) on R-3m RbSmSe₂(10-14)", "family": "junctions of semiconductors and insulators", "design": {"substrate": "RbSmSe2", "film": "ZrS3", "fit": 1}, "method": "One abrupt interface between two stoichiometric slabs in vacuum, at 0 K, with the film strained to the substrate. Indices are on the axes of each space group's standard setting. Each crystal was relaxed beforehand in r²SCAN+rVV10 in VASP. The learned potential PET-MAD ranked its faces and endings, and with D3 chose the arrangement, and but for magnetic metals and some other magnets set the film's thinning and inner displacements and each slab's far face, which DFT holds as they are. r²SCAN+rVV10 in our DFT code (PAW, 480 eV, dipole correction) relaxed up to 6 Å on each side of the interface, and the same atoms of each slab alone, for up to three pairs of endings. The values are those of the pair with the highest work of separation less the cost of its two cuts, which is the potential's less what the bare slabs gain in DFT. Band edges are those of the unstrained bulk crystals in HSE06, plus any spin–orbit shift from r²SCAN in VASP, lined up by the atoms' potentials in each slab's middle, and followed to the interface along any field there.", "check_against_measurements": {"summary": "The valence offsets were compared with published measurements on 103 pairs, whatever face was measured, and the conduction offsets on 40, many of them derived from measured gaps. They were 0.91 and 0.93 eV off (root mean square). Half of the valence offsets were within 0.38 eV, but 19 missed by over 1 eV, and the worst by 3.9 eV. Sorted afterwards, those with a face that is said to be made neutral by a partly filled plane, or with a warning of a field, did no better than predicting no change, and those with a gap of over 6 eV were about 1.2 eV off. The work and the dipole are unchecked. About a fifth of the library was added after this comparison: most of its magnets, ordered alloys and semimetals, every crystal of over 24 atoms, and those with Pr, Nd or a noble gas.", "properties": {"valence offset": {"bar": "missed, with a mean error in a change of 0.92 eV, against a bar of 0.35 and 1.76 for predicting no change", "least_change_taken_as_resolved": "0.95 eV"}, "conduction offset": {"bar": "missed, with a mean error in a change of 0.70 eV, against a bar of 0.35 and 1.42 for predicting no change", "least_change_taken_as_resolved": "0.95 eV"}}}, "known_limit": "Where our DFT code holds a lanthanide's 4f shell in the core, it uses pslibrary's PAW files with an added f projector. That projector was set by agreement with VASP, so a repeat in VASP isn't wholly independent.", "warnings": ["The 4f electrons of Sm are held in the core, as for a trivalent atom, by pslibrary's PAW files with an added f projector that was set by agreement with VASP.", "Nothing tests how far the two crystals would react in time, or whether this interface could be grown. Other faces, endings or oxygen contents can give very different values."], "caution": "Some of these results are doubtful; see the notes after them.", "substrate": {"formula": "RbSmSe2", "space_group": "R-3m", "lattice_lengths_A": [4.289, 4.289, 23.726], "face": "(10-14)", "cells_in_the_ending": 1, "outer_planes_before_relaxing": "RbSmSe, Se at 0.4 Å", "on_the_relaxed_bare_face": "each element's outermost atom lies at a depth of 0.0 Å for Rb, 0.0 Å for Se and 0.5 Å for Sm", "hse06_gap_eV": 2.51, "r2scan_rvv10_gap_without_spin_orbit_coupling_eV": 2.19, "spin_orbit_coupling_included": true, "bare_ionisation_energy_eV": 4.91, "bare_electron_affinity_eV": 2.4}, "film": {"formula": "ZrS3", "space_group": "P2_1/m", "lattice_lengths_A": [5.143, 3.637, 9.022], "face": "(001)", "cells_in_the_ending": 1, "outer_planes_before_relaxing": "S₂, Zr at 1.6 Å, S at 2.5 Å", "on_the_relaxed_bare_face": "each element's outermost atom lies at a depth of 0.0 Å for S and 1.5 Å for Zr", "note": "The lattice lengths are the unstrained crystal's, and the bare levels the strained film's.", "hse06_gap_eV": 1.97, "r2scan_rvv10_gap_without_spin_orbit_coupling_eV": 1.43, "spin_orbit_coupling_included": true, "bare_ionisation_energy_eV": 6.72, "bare_electron_affinity_eV": 4.75}, "fit": "6 cells of ZrS₃(001) on 3 of RbSmSe₂(10-14), with [1-20] along [20-2-1], in 120.1 Å² and 216 atoms; the film is strained by +4.8% and +2.1% in the plane and −2.1% along its normal", "values": {"valence_offset_eV": -1.72, "conduction_offset_eV": -2.27, "work_of_separation_J_per_m2": 0.28, "shortest_distance_across_A": 3.37, "interface_dipole_eV": 0.09, "alignment": "staggered (type II), with the lower conduction edge in ZrS₃ and the higher valence edge in RbSmSe₂"}, "standard_errors": {"valence_offset_eV": 0.2, "conduction_offset_eV": 0.2, "interface_dipole_eV": 0.2}, "definitions": {"valence_offset_eV": "The film's valence edge less the substrate's.", "conduction_offset_eV": "The film's conduction edge less the substrate's.", "work_of_separation_J_per_m2": "The energy to part the interface into two relaxed slabs, with the film still strained.", "shortest_distance_across_A": "The shortest distance between an atom of the substrate and one of the film.", "interface_dipole_eV": "How far joining raises the film's levels against the substrate's, from where a common vacuum level puts them.", "standard_errors": "Rough allowances for tied endings, a field in a slab, charge in r²SCAN's bands or a semimetal's gap on the k-mesh. They aren't statistical, and leave out the method's own error."}, "search": ["the learned potential PET-MAD, with D3's dispersion, relaxed 32 placings, and has a work of separation of 0.40 J/m² for this one", "RbSmSe₂ ends, before relaxing and in one cell of its face, in RbSmSe, Se at 0.4 Å", "ZrS₃ ends, before relaxing and in one cell of its face, in S₂, Zr at 1.6 Å, S at 2.5 Å", "the potential has no spin, and was given Y in place of Sm"], "other_endings": [], "bonding": "shortest distance across 3.37 Å (S–Se, the film's atom first); contacts within 1.17 times their covalent radii and 0.7 Å of both atoms' shortest: S–Rb 5.0 per nm² at 3.37–3.78 Å, S–Sm 1.7 per nm² at 3.40–3.41 Å", "structure": {"cell_A": [[0.0, 9.331, 0.0], [-12.867, 0.0, 0.0], [0.0, 0.0, 56.0]], "symbols": "Se Rb Sm Se Se Rb Sm Se Se Rb Sm Se Se Rb Sm Se Se Rb Sm Se Se Rb Sm Se Se Rb Sm Se Se Rb Sm Se Se Rb Sm Se Se Rb Sm Se Se Rb Sm Se Se Rb Sm Se Se Rb Sm Se Se Rb Sm Se Se Rb Sm Se Se Rb Sm Se Se Rb Sm Se Se Rb Sm Se S S Zr S S Zr S S S S Zr S S Zr S S S S Zr S S Zr S S S S Zr S S Zr S S S S Zr S S Zr S S S S Zr S S Zr S S S S Zr S S Zr S S S S Zr S S Zr S S S S Zr S S Zr S S S S Zr S S Zr S S S S Zr S S Zr S S S S Zr S S Zr S S S S Zr S S Zr S S S S Zr S S Zr S S S S Zr S S Zr S S S S Zr S S Zr S S S S Zr S S Zr S S S S Zr S S Zr S S", "substrate_atoms": 72, "positions_from_the_learned_potential_A": [[-4.29, 2.34, 6.8], [-6.43, 8.87, 6.83], [-6.43, 4.13, 7.27], [-8.58, 6.13, 7.25], [-6.43, 4.21, 10.02], [-8.58, 1.47, 10.09], [-8.58, 6.2, 10.12], [-6.44, 8.13, 10.33], [-4.29, 6.08, 13.01], [-6.43, 3.42, 13.22], [-6.43, 8.08, 13.22], [-8.58, 0.76, 13.42], [-6.43, 8.05, 16.16], [-8.58, 5.39, 16.36], [-8.58, 0.72, 16.36], [-6.43, 2.73, 16.57], [-4.28, 0.66, 19.22], [-6.42, 7.32, 19.48], [-6.42, 2.61, 19.49], [-8.58, 4.58, 19.56], [-6.45, 2.66, 22.31], [-8.57, 9.27, 23.01], [-8.57, 4.66, 22.33], [-6.43, 6.49, 22.66], [-12.87, 2.34, 6.8], [-2.14, 8.87, 6.83], [-2.15, 4.13, 7.27], [-4.29, 6.13, 7.25], [-2.15, 4.21, 10.02], [-4.29, 1.47, 10.09], [-4.29, 6.2, 10.12], [-2.15, 8.13, 10.33], [-0.0, 6.08, 13.01], [-2.14, 3.42, 13.22], [-2.14, 8.08, 13.22], [-4.29, 0.76, 13.42], [-2.14, 8.05, 16.16], [-4.29, 5.39, 16.36], [-4.29, 0.72, 16.36], [-2.14, 2.73, 16.57], [-0.0, 0.66, 19.22], [-2.15, 7.3, 19.47], [-2.14, 2.64, 19.5], [-4.3, 4.57, 19.6], [-2.13, 2.65, 22.31], [-4.3, 9.31, 22.8], [-4.3, 4.64, 22.44], [-2.15, 6.45, 22.64], [-8.58, 2.34, 6.8], [-10.72, 8.87, 6.83], [-10.72, 4.13, 7.27], [-0.0, 6.13, 7.25], [-10.72, 4.21, 10.02], [-0.0, 1.47, 10.09], [-0.0, 6.2, 10.12], [-10.72, 8.13, 10.33], [-8.58, 6.08, 13.01], [-10.72, 3.42, 13.22], [-10.72, 8.08, 13.22], [-12.87, 0.76, 13.42], [-10.72, 8.05, 16.16], [-12.87, 5.39, 16.36], [-12.87, 0.72, 16.36], [-10.72, 2.73, 16.57], [-8.57, 0.66, 19.22], [-10.71, 7.31, 19.47], [-10.73, 2.61, 19.5], [-12.86, 4.57, 19.6], [-10.7, 2.64, 22.31], [-12.84, 9.2, 22.78], [-12.85, 4.65, 22.44], [-10.71, 6.46, 22.64], [-9.22, 0.35, 49.2], [-11.81, 2.29, 49.19], [-0.87, 1.32, 47.66], [-11.59, 9.09, 46.77], [-12.66, 2.88, 45.84], [-10.52, 1.32, 44.95], [-12.45, 0.36, 43.44], [-10.75, 8.51, 43.41], [-12.54, 2.74, 40.44], [-10.84, 1.58, 40.42], [-12.77, 0.61, 38.9], [-10.62, 8.39, 38.03], [-11.69, 2.17, 37.07], [-9.55, 0.61, 36.2], [-11.48, 8.98, 34.69], [-1.2, 1.59, 34.66], [-11.57, 2.04, 31.68], [-9.87, 0.87, 31.66], [-11.8, 9.24, 30.14], [-1.06, 1.47, 29.27], [-10.72, 1.47, 28.32], [-0.01, 3.02, 27.44], [-10.51, 8.32, 25.92], [-0.25, 0.9, 25.91], [-2.79, 0.35, 49.2], [-5.38, 2.29, 49.19], [-7.3, 1.32, 47.66], [-5.16, 9.09, 46.77], [-6.23, 2.88, 45.84], [-4.09, 1.32, 44.95], [-6.02, 0.36, 43.44], [-4.32, 8.51, 43.41], [-6.11, 2.74, 40.44], [-4.4, 1.58, 40.42], [-6.33, 0.61, 38.9], [-4.19, 8.39, 38.03], [-5.26, 2.17, 37.07], [-3.11, 0.61, 36.2], [-5.04, 8.98, 34.69], [-7.64, 1.59, 34.66], [-5.13, 2.04, 31.68], [-3.43, 0.87, 31.66], [-5.36, 9.24, 30.14], [-7.51, 1.47, 29.25], [-4.29, 1.47, 28.31], [-6.41, 3.0, 27.44], [-4.05, 8.23, 25.92], [-6.65, 0.84, 25.9], [-11.37, 6.57, 49.2], [-1.09, 8.51, 49.19], [-3.01, 7.54, 47.66], [-0.87, 5.98, 46.77], [-1.94, 9.1, 45.84], [-12.66, 7.54, 44.95], [-1.73, 6.58, 43.44], [-0.03, 5.4, 43.41], [-1.82, 8.97, 40.44], [-0.12, 7.8, 40.42], [-2.05, 6.83, 38.9], [-12.76, 5.28, 38.03], [-0.97, 8.39, 37.07], [-11.69, 6.83, 36.2], [-0.76, 5.87, 34.69], [-3.35, 7.81, 34.66], [-0.85, 8.26, 31.68], [-12.01, 7.09, 31.66], [-1.07, 6.13, 30.14], [-3.23, 7.68, 29.28], [-12.87, 7.68, 28.31], [-2.15, 9.24, 27.49], [-12.65, 5.07, 25.74], [-2.31, 7.12, 26.01], [-4.93, 6.57, 49.2], [-7.52, 8.51, 49.19], [-9.45, 7.54, 47.66], [-7.3, 5.98, 46.77], [-8.37, 9.1, 45.84], [-6.23, 7.54, 44.95], [-8.16, 6.58, 43.44], [-6.46, 5.4, 43.41], [-8.25, 8.97, 40.44], [-6.55, 7.8, 40.42], [-8.48, 6.83, 38.9], [-6.33, 5.28, 38.03], [-7.4, 8.39, 37.07], [-5.26, 6.83, 36.2], [-7.19, 5.87, 34.69], [-9.78, 7.81, 34.66], [-7.28, 8.26, 31.68], [-5.58, 7.09, 31.66], [-7.51, 6.13, 30.14], [-9.65, 7.67, 29.25], [-6.43, 7.68, 28.32], [-8.58, 9.24, 27.46], [-6.28, 5.15, 26.01], [-8.83, 7.12, 25.88], [-0.64, 3.46, 49.2], [-3.24, 5.4, 49.19], [-5.16, 4.43, 47.66], [-3.01, 2.87, 46.77], [-4.08, 5.99, 45.84], [-1.94, 4.43, 44.95], [-3.87, 3.47, 43.44], [-2.17, 2.29, 43.41], [-3.96, 5.86, 40.44], [-2.26, 4.69, 40.42], [-4.19, 3.72, 38.9], [-2.04, 2.17, 38.03], [-3.11, 5.28, 37.07], [-0.97, 3.72, 36.2], [-2.9, 2.76, 34.69], [-5.49, 4.7, 34.66], [-2.99, 5.15, 31.68], [-1.29, 3.98, 31.66], [-3.22, 3.02, 30.14], [-5.34, 4.55, 29.24], [-2.15, 4.57, 28.31], [-4.28, 6.12, 27.45], [-1.97, 2.04, 25.96], [-4.53, 4.09, 25.7], [-7.08, 3.46, 49.2], [-9.67, 5.4, 49.19], [-11.59, 4.43, 47.66], [-9.44, 2.87, 46.77], [-10.52, 5.99, 45.84], [-8.37, 4.43, 44.95], [-10.31, 3.47, 43.44], [-8.61, 2.29, 43.41], [-10.4, 5.86, 40.44], [-8.69, 4.69, 40.42], [-10.62, 3.72, 38.9], [-8.47, 2.17, 38.03], [-9.55, 5.28, 37.07], [-7.4, 3.72, 36.2], [-9.33, 2.76, 34.69], [-11.93, 4.7, 34.66], [-9.42, 5.15, 31.68], [-7.72, 3.98, 31.66], [-9.65, 3.02, 30.14], [-11.8, 4.59, 29.24], [-8.58, 4.57, 28.31], [-10.74, 6.15, 27.42], [-8.33, 2.04, 25.87], [-10.9, 3.98, 25.96]], "relaxed_positions_A": [[-4.29, 2.34, 6.8], [-6.43, 8.87, 6.83], [-6.43, 4.13, 7.27], [-8.58, 6.13, 7.25], [-6.43, 4.21, 10.02], [-8.58, 1.47, 10.09], [-8.58, 6.2, 10.12], [-6.44, 8.13, 10.33], [-4.29, 6.08, 13.01], [-6.43, 3.42, 13.22], [-6.43, 8.08, 13.22], [-8.58, 0.76, 13.42], [-6.43, 8.05, 16.16], [-8.58, 5.39, 16.36], [-8.58, 0.72, 16.36], [-6.43, 2.73, 16.57], [-4.28, 0.65, 19.31], [-6.43, 7.34, 19.5], [-6.43, 2.61, 19.52], [-8.57, 4.65, 19.61], [-6.45, 2.69, 22.44], [-8.58, 9.33, 22.89], [-8.57, 4.72, 22.41], [-6.42, 6.6, 22.79], [-12.87, 2.34, 6.8], [-2.14, 8.87, 6.83], [-2.15, 4.13, 7.27], [-4.29, 6.13, 7.25], [-2.15, 4.21, 10.02], [-4.29, 1.47, 10.09], [-4.29, 6.2, 10.12], [-2.15, 8.13, 10.33], [0.0, 6.08, 13.01], [-2.14, 3.42, 13.22], [-2.14, 8.08, 13.22], [-4.29, 0.76, 13.42], [-2.14, 8.05, 16.16], [-4.29, 5.39, 16.36], [-4.29, 0.72, 16.36], [-2.14, 2.73, 16.57], [-0.0, 0.64, 19.3], [-2.15, 7.33, 19.47], [-2.14, 2.63, 19.52], [-4.29, 4.64, 19.63], [-2.13, 2.68, 22.43], [-4.31, 9.36, 22.75], [-4.29, 4.7, 22.45], [-2.15, 6.6, 22.74], [-8.58, 2.34, 6.8], [-10.72, 8.87, 6.83], [-10.72, 4.13, 7.27], [-0.0, 6.13, 7.25], [-10.72, 4.21, 10.02], [-0.0, 1.47, 10.09], [-0.0, 6.2, 10.12], [-10.72, 8.13, 10.33], [-8.58, 6.08, 13.01], [-10.72, 3.42, 13.22], [-10.72, 8.08, 13.22], [-12.87, 0.76, 13.42], [-10.72, 8.05, 16.16], [-12.87, 5.39, 16.36], [-12.87, 0.72, 16.36], [-10.72, 2.73, 16.57], [-8.58, 0.64, 19.32], [-10.72, 7.34, 19.48], [-10.72, 2.61, 19.52], [-12.86, 4.65, 19.63], [-10.72, 2.68, 22.44], [-12.84, 9.29, 22.71], [-12.86, 4.72, 22.45], [-10.71, 6.59, 22.76], [-9.23, 0.35, 49.23], [-11.82, 2.29, 49.22], [-0.87, 1.32, 47.69], [-11.59, 9.09, 46.8], [-12.66, 2.88, 45.87], [-10.52, 1.32, 44.99], [-12.45, 0.36, 43.47], [-10.76, 8.51, 43.44], [-12.54, 2.75, 40.47], [-10.84, 1.58, 40.45], [-12.77, 0.61, 38.93], [-10.62, 8.39, 38.06], [-11.7, 2.17, 37.1], [-9.55, 0.61, 36.23], [-11.48, 8.98, 34.72], [-1.21, 1.59, 34.69], [-11.57, 2.04, 31.71], [-9.87, 0.87, 31.69], [-11.8, 9.24, 30.18], [-1.06, 1.46, 29.32], [-10.73, 1.46, 28.35], [-0.01, 3.02, 27.49], [-10.53, 8.3, 25.97], [-0.25, 0.91, 25.94], [-2.79, 0.35, 49.23], [-5.38, 2.29, 49.22], [-7.31, 1.32, 47.69], [-5.16, 9.09, 46.8], [-6.23, 2.88, 45.87], [-4.09, 1.32, 44.99], [-6.02, 0.36, 43.47], [-4.32, 8.51, 43.44], [-6.11, 2.75, 40.47], [-4.41, 1.58, 40.45], [-6.34, 0.61, 38.93], [-4.19, 8.39, 38.06], [-5.26, 2.17, 37.1], [-3.12, 0.61, 36.23], [-5.05, 8.98, 34.72], [-7.64, 1.59, 34.69], [-5.14, 2.04, 31.71], [-3.44, 0.87, 31.69], [-5.37, 9.24, 30.18], [-7.51, 1.47, 29.3], [-4.3, 1.47, 28.34], [-6.42, 3.01, 27.46], [-4.04, 8.22, 25.93], [-6.64, 0.85, 25.94], [-11.37, 6.57, 49.23], [-1.09, 8.51, 49.22], [-3.02, 7.54, 47.69], [-0.87, 5.98, 46.8], [-1.94, 9.1, 45.87], [-12.67, 7.54, 44.99], [-1.73, 6.58, 43.47], [-0.03, 5.4, 43.44], [-1.82, 8.97, 40.47], [-0.12, 7.8, 40.45], [-2.05, 6.84, 38.93], [-12.77, 5.28, 38.06], [-0.97, 8.39, 37.1], [-11.69, 6.84, 36.23], [-0.76, 5.87, 34.72], [-3.35, 7.81, 34.69], [-0.85, 8.26, 31.71], [-12.01, 7.09, 31.69], [-1.08, 6.13, 30.18], [-3.24, 7.69, 29.34], [-12.87, 7.68, 28.35], [-2.16, 9.23, 27.52], [-12.63, 5.08, 25.82], [-2.31, 7.09, 26.07], [-4.94, 6.57, 49.23], [-7.53, 8.51, 49.22], [-9.45, 7.54, 47.69], [-7.3, 5.98, 46.8], [-8.38, 9.1, 45.87], [-6.23, 7.54, 44.99], [-8.16, 6.58, 43.47], [-6.47, 5.4, 43.44], [-8.25, 8.97, 40.47], [-6.55, 7.8, 40.45], [-8.48, 6.84, 38.93], [-6.33, 5.28, 38.06], [-7.41, 8.39, 37.1], [-5.26, 6.84, 36.23], [-7.19, 5.87, 34.72], [-9.78, 7.81, 34.69], [-7.28, 8.26, 31.71], [-5.58, 7.09, 31.69], [-7.51, 6.13, 30.18], [-9.65, 7.68, 29.3], [-6.44, 7.69, 28.35], [-8.58, 9.24, 27.48], [-6.29, 5.17, 26.05], [-8.83, 7.12, 25.92], [-0.65, 3.46, 49.23], [-3.24, 5.4, 49.22], [-5.16, 4.43, 47.69], [-3.01, 2.87, 46.8], [-4.09, 5.99, 45.87], [-1.94, 4.43, 44.99], [-3.88, 3.47, 43.47], [-2.18, 2.29, 43.44], [-3.96, 5.86, 40.47], [-2.26, 4.69, 40.45], [-4.19, 3.72, 38.93], [-2.04, 2.17, 38.06], [-3.12, 5.28, 37.1], [-0.97, 3.72, 36.23], [-2.9, 2.76, 34.72], [-5.49, 4.7, 34.69], [-2.99, 5.15, 31.71], [-1.29, 3.98, 31.69], [-3.22, 3.02, 30.18], [-5.35, 4.55, 29.3], [-2.15, 4.57, 28.34], [-4.29, 6.13, 27.5], [-1.98, 2.04, 26.02], [-4.54, 4.09, 25.79], [-7.08, 3.46, 49.23], [-9.67, 5.4, 49.22], [-11.6, 4.43, 47.69], [-9.45, 2.87, 46.8], [-10.52, 5.99, 45.87], [-8.38, 4.43, 44.99], [-10.31, 3.47, 43.47], [-8.61, 2.29, 43.44], [-10.4, 5.86, 40.47], [-8.7, 4.69, 40.45], [-10.63, 3.72, 38.93], [-8.48, 2.17, 38.06], [-9.55, 5.28, 37.1], [-7.41, 3.72, 36.23], [-9.34, 2.76, 34.72], [-11.93, 4.7, 34.69], [-9.43, 5.15, 31.71], [-7.72, 3.98, 31.69], [-9.65, 3.02, 30.18], [-11.81, 4.59, 29.3], [-8.58, 4.58, 28.35], [-10.74, 6.15, 27.47], [-8.34, 2.03, 25.91], [-10.89, 3.98, 26.02]], "largest_force_eV_per_A": 0.048}, "notes_on_the_results": {"warnings": ["In the slab of ZrS₃, the elements' potentials have shifted from the bulk's by amounts that differ by 0.28 eV, and their mean places its edges.", "In r²SCAN's narrower gaps the two crystals' bands overlap, so charge that passes between them may make the offsets too small."]}, "run_times": ["structure search with the learned potential PET-MAD and D3 (216 atoms): 278 s on 16 vCPUs (AMD EPYC).", "r²SCAN+rVV10 potentials and edges of a bulk crystal in our DFT code, 2 runs (4 to 8 atoms): 5 to 8 s each on 16 vCPUs (AMD EPYC).", "HSE06 band edges of a bulk crystal in our DFT code (4 atoms): 21 s on 16 vCPUs (AMD EPYC).", "HSE06 band edges of a bulk crystal in our DFT code (8 atoms): 9 s on 16 vCPUs (AMD EPYC).", "r²SCAN+rVV10 relaxation of a slab in our DFT code, 3 runs (72 to 216 atoms): 77 to 955 s each on 16 vCPUs (AMD EPYC, Intel Xeon).", "r²SCAN+rVV10 single point of a slab in our DFT code, 3 runs (72 to 216 atoms): 36 to 330 s each on 16 vCPUs (AMD EPYC, Intel Xeon)."]}